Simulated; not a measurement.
{"series": "Wet etching by water, helped by HF, with 3 further water molecules: Si–Br, with H or SiH₃ on the centre", "what_changes": "the number of SiH₃ groups on the centre", "about": "These values are gathered from the members' own records, and the series may have further members that aren't given here. A pair of members is compared in the methods that have both. The methods disagree on it if two put it in opposite orders, each by more than any stated margin, and it's otherwise too close to tell if one is within that margin. Signs are counted likewise. A percentage is null where the mean size is within the margin. Agreement between methods doesn't show that they're right.", "quantities": [{"quantity": "the free-energy barrier at 25 °C, in kJ/mol, as the largest rise from the separate reactants, their complex or an intermediate", "methods_and_checks": ["Each cluster is a free molecule, whose name gives the bond that breaks after a dash, or as atoms 1 and 2 of its SMILES, and one step's rate isn't a film's etch rate. The functionals' values are def2-TZVPD single points by PySCF 2.15.1, in SMD water unless another continuum is named, on B3LYP-D4's structures, which a learned potential proposed, and with B3LYP-D4's vibrations. Any CCSD(T) is Psi4 1.11's DLPNO, with MP2's correction to the basis limit and ωB97M-V's solvation. The separate reactants are the cluster alone, and the etchant with its waters, each at 1 mol/L but for water, which is pure. Every method's barrier is along the path whose top is the lowest found by ωB97M-V, though it may start from a minimum beside that path, and every method's highest free energy is on that same path, which needn't be the lowest by the other methods. These calculations missed their check against measurements. ωB97M-V's barriers are 13 kJ/mol (17%) off on average for molecules in water, and order 49 of 53 clearly different pairs rightly, but its differences are about as far off as the measured ones are large. Against films' etch rates it's 27 kJ/mol (30%) off for Si, Ge and their compounds, and 44 (54%) too low for metals' oxides. It orders only 24 of 35 clear pairs of films rightly, and wrongly makes nitride faster than silica in dilute HF, and Ge slower than Si in H₂O₂.", "Water's own path also runs in such a bath, so a barrier above water's doesn't mean that this etchant slows the step."], "members": [{"member": "SiH₃–Br", "note": "Associative. Its record lists a doubt.", "ωB97M-V": 30.0, "PBE0-D3(BJ)": 29.5, "r²SCAN-D4": 29.3, "LC-ωPBE-D3(BJ)": 29.6, "CCSD(T)": 31.8, "ωB97M-V in C-PCM": 33.1}, {"member": "SiH₂(SiH₃)–Br", "note": "Associative. Its record lists a doubt.", "ωB97M-V": 32.1, "PBE0-D3(BJ)": 32.0, "r²SCAN-D4": 31.7, "LC-ωPBE-D3(BJ)": 31.6, "ωB97M-V in C-PCM": 35.9}, {"member": "Si(SiH₃)₃–Br", "note": "Associative. Its record lists a doubt.", "ωB97M-V": 34.0, "PBE0-D3(BJ)": 39.3, "r²SCAN-D4": 37.8, "LC-ωPBE-D3(BJ)": 37.9, "CCSD(T)": 46.1, "ωB97M-V in C-PCM": 38.2}], "agreement": {"margin": 4.0, "all methods": {"on_each_member's_sign": {"agree": 3, "disagree": 0}, "on_each_pair's_order": {"agree": 0, "disagree": 0, "too_close_to_tell": 3}}, "PBE0-D3(BJ) against ωB97M-V": {"on_each_member's_sign": {"agree": 3, "disagree": 0}, "on_each_pair's_order": {"agree": 0, "disagree": 0, "too_close_to_tell": 3}, "mean_difference": 1.57, "mean_absolute_difference_as_percent_of_the_mean_size": 6.1, "mean_absolute_difference_in_changes_between_members_as_percent_of_their_mean_size": null}, "r²SCAN-D4 against ωB97M-V": {"on_each_member's_sign": {"agree": 3, "disagree": 0}, "on_each_pair's_order": {"agree": 0, "disagree": 0, "too_close_to_tell": 3}, "mean_difference": 0.9, "mean_absolute_difference_as_percent_of_the_mean_size": 5.1, "mean_absolute_difference_in_changes_between_members_as_percent_of_their_mean_size": null}, "LC-ωPBE-D3(BJ) against ωB97M-V": {"on_each_member's_sign": {"agree": 3, "disagree": 0}, "on_each_pair's_order": {"agree": 0, "disagree": 0, "too_close_to_tell": 3}, "mean_difference": 1.0, "mean_absolute_difference_as_percent_of_the_mean_size": 5.0, "mean_absolute_difference_in_changes_between_members_as_percent_of_their_mean_size": null}, "ωB97M-V in C-PCM against ωB97M-V": {"on_each_member's_sign": {"agree": 3, "disagree": 0}, "on_each_pair's_order": {"agree": 0, "disagree": 0, "too_close_to_tell": 3}, "mean_difference": 3.7, "mean_absolute_difference_as_percent_of_the_mean_size": 11.6, "mean_absolute_difference_in_changes_between_members_as_percent_of_their_mean_size": null}, "CCSD(T) against ωB97M-V": {"on_each_member's_sign": {"agree": 2, "disagree": 0}, "on_each_pair's_order": {"agree": 0, "disagree": 0, "too_close_to_tell": 1}, "mean_difference": 6.95, "mean_absolute_difference_as_percent_of_the_mean_size": 21.7, "mean_absolute_difference_in_changes_between_members_as_percent_of_their_mean_size": null}}}, {"quantity": "the path's highest free energy above the separate reactants at 25 °C, in kJ/mol", "methods_and_checks": ["Each cluster is a free molecule, whose name gives the bond that breaks after a dash, or as atoms 1 and 2 of its SMILES, and one step's rate isn't a film's etch rate. The functionals' values are def2-TZVPD single points by PySCF 2.15.1, in SMD water unless another continuum is named, on B3LYP-D4's structures, which a learned potential proposed, and with B3LYP-D4's vibrations. Any CCSD(T) is Psi4 1.11's DLPNO, with MP2's correction to the basis limit and ωB97M-V's solvation. The separate reactants are the cluster alone, and the etchant with its waters, each at 1 mol/L but for water, which is pure. Every method's barrier is along the path whose top is the lowest found by ωB97M-V, though it may start from a minimum beside that path, and every method's highest free energy is on that same path, which needn't be the lowest by the other methods. These calculations missed their check against measurements. ωB97M-V's barriers are 13 kJ/mol (17%) off on average for molecules in water, and order 49 of 53 clearly different pairs rightly, but its differences are about as far off as the measured ones are large. Against films' etch rates it's 27 kJ/mol (30%) off for Si, Ge and their compounds, and 44 (54%) too low for metals' oxides. It orders only 24 of 35 clear pairs of films rightly, and wrongly makes nitride faster than silica in dilute HF, and Ge slower than Si in H₂O₂.", "Water's own path also runs in such a bath, so a barrier above water's doesn't mean that this etchant slows the step."], "members": [{"member": "SiH₃–Br", "ωB97M-V": 30.0, "PBE0-D3(BJ)": 29.5, "r²SCAN-D4": 29.3, "LC-ωPBE-D3(BJ)": 29.6, "CCSD(T)": 31.8, "ωB97M-V in C-PCM": 33.1}, {"member": "SiH₂(SiH₃)–Br", "ωB97M-V": 32.1, "PBE0-D3(BJ)": 32.0, "r²SCAN-D4": 31.7, "LC-ωPBE-D3(BJ)": 31.6, "ωB97M-V in C-PCM": 35.9}, {"member": "Si(SiH₃)₃–Br", "ωB97M-V": 34.0, "PBE0-D3(BJ)": 39.3, "r²SCAN-D4": 37.8, "LC-ωPBE-D3(BJ)": 37.9, "CCSD(T)": 46.1, "ωB97M-V in C-PCM": 38.2}], "agreement": {"margin": 4.0, "all methods": {"on_each_member's_sign": {"agree": 3, "disagree": 0}, "on_each_pair's_order": {"agree": 0, "disagree": 0, "too_close_to_tell": 3}}, "PBE0-D3(BJ) against ωB97M-V": {"on_each_member's_sign": {"agree": 3, "disagree": 0}, "on_each_pair's_order": {"agree": 0, "disagree": 0, "too_close_to_tell": 3}, "mean_difference": 1.57, "mean_absolute_difference_as_percent_of_the_mean_size": 6.1, "mean_absolute_difference_in_changes_between_members_as_percent_of_their_mean_size": null}, "r²SCAN-D4 against ωB97M-V": {"on_each_member's_sign": {"agree": 3, "disagree": 0}, "on_each_pair's_order": {"agree": 0, "disagree": 0, "too_close_to_tell": 3}, "mean_difference": 0.9, "mean_absolute_difference_as_percent_of_the_mean_size": 5.1, "mean_absolute_difference_in_changes_between_members_as_percent_of_their_mean_size": null}, "LC-ωPBE-D3(BJ) against ωB97M-V": {"on_each_member's_sign": {"agree": 3, "disagree": 0}, "on_each_pair's_order": {"agree": 0, "disagree": 0, "too_close_to_tell": 3}, "mean_difference": 1.0, "mean_absolute_difference_as_percent_of_the_mean_size": 5.0, "mean_absolute_difference_in_changes_between_members_as_percent_of_their_mean_size": null}, "ωB97M-V in C-PCM against ωB97M-V": {"on_each_member's_sign": {"agree": 3, "disagree": 0}, "on_each_pair's_order": {"agree": 0, "disagree": 0, "too_close_to_tell": 3}, "mean_difference": 3.7, "mean_absolute_difference_as_percent_of_the_mean_size": 11.6, "mean_absolute_difference_in_changes_between_members_as_percent_of_their_mean_size": null}, "CCSD(T) against ωB97M-V": {"on_each_member's_sign": {"agree": 2, "disagree": 0}, "on_each_pair's_order": {"agree": 0, "disagree": 0, "too_close_to_tell": 1}, "mean_difference": 6.95, "mean_absolute_difference_as_percent_of_the_mean_size": 21.7, "mean_absolute_difference_in_changes_between_members_as_percent_of_their_mean_size": null}}}]}